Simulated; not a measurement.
{"series": "Adsorption of OH on layered materials", "what_changes": "the material", "about": "These values are gathered from the members' own records, and the series may have further members that aren't given here. A pair of members is compared in the methods that have both. The methods disagree on it if two put it in opposite orders, each by more than any stated margin, and it's otherwise too close to tell if one is within that margin. Signs are counted likewise. A percentage is null where the mean size is within the margin. Agreement between methods doesn't show that they're right.", "quantities": [{"quantity": "adsorption energy, in eV", "methods_and_checks": ["Plane-wave PAW DFT, with one adsorbate in a periodic slab's cell. A learned potential proposed the poses, r²SCAN+rVV10 relaxed the best, and the other functionals took its lowest structure, which they relaxed again on metals and left as it was elsewhere, so another form may be lower in them. Each value is for the lowest structure found in which the adsorbate stays whole, counted from the clean slab and the free adsorbate, and is negative for binding. A member that reacted in every start, or in effect in its lowest structure, is missing. Reactions weren't searched for and no barrier was calculated, so a member with no remark on a lower product may be only metastable too. Members can also differ in their cell, as each one's coverage shows, and unlike surfaces in their slab's thickness and in how fully they're ended."], "members": [{"member": "a free sheet of graphene", "note": "0.8 per nm²; O bonded to the surface's C at 1.49 Å; its class is unchecked against measurements", "r²SCAN+rVV10": -0.58, "rev-vdW-DF2": -0.86, "RPBE-D3": -0.59}, {"member": "graphite(0001)", "note": "0.8 per nm²; O bonded to the surface's C at 1.49 Å; its class is unchecked against measurements", "r²SCAN+rVV10": -0.59, "rev-vdW-DF2": -0.88, "RPBE-D3": -0.58}, {"member": "a free monolayer of h-BN", "note": "0.7 per nm²; O bonded to the surface's B at 1.53 Å; its class is unchecked against measurements", "r²SCAN+rVV10": -0.53, "rev-vdW-DF2": -0.78, "RPBE-D3": -0.56, "HSE06-D3": -0.26, "ωB97M-V": -0.11}, {"member": "a free monolayer of MoS₂", "note": "0.7 per nm²; O bonded to the surface's S at 1.83 Å; its class is unchecked against measurements", "r²SCAN+rVV10": -0.51, "rev-vdW-DF2": -0.76, "RPBE-D3": -0.53, "HSE06-D3": -0.38, "ωB97M-V": -0.21}, {"member": "a free monolayer of MoSe₂", "note": "0.7 per nm²; O bonded to the surface's Se at 2.08 Å; the search also met a lower product of a reaction, at -0.80 eV in r²SCAN+rVV10; its class is unchecked against measurements; its own record has a doubt", "r²SCAN+rVV10": -0.6, "rev-vdW-DF2": -0.87, "RPBE-D3": -0.66, "HSE06-D3": -0.48, "ωB97M-V": -0.35}, {"member": "a free monolayer of WSe₂", "note": "0.7 per nm²; O bonded to the surface's Se at 2.17 Å; its class is unchecked against measurements", "r²SCAN+rVV10": -0.54, "rev-vdW-DF2": -0.81, "RPBE-D3": -0.61, "HSE06-D3": -0.42, "ωB97M-V": -0.27}], "agreement": {"margin": 0.05, "all methods": {"on_each_member's_sign": {"agree": 6, "disagree": 0}, "on_each_pair's_order": {"agree": 3, "disagree": 0, "too_close_to_tell": 12}}, "rev-vdW-DF2 against r²SCAN+rVV10": {"on_each_member's_sign": {"agree": 6, "disagree": 0}, "on_each_pair's_order": {"agree": 6, "disagree": 0, "too_close_to_tell": 9}, "mean_difference": -0.268, "mean_absolute_difference_as_percent_of_the_mean_size": 48.1, "mean_absolute_difference_in_changes_between_members_as_percent_of_their_mean_size": null}, "RPBE-D3 against r²SCAN+rVV10": {"on_each_member's_sign": {"agree": 6, "disagree": 0}, "on_each_pair's_order": {"agree": 3, "disagree": 0, "too_close_to_tell": 12}, "mean_difference": -0.03, "mean_absolute_difference_as_percent_of_the_mean_size": 6.0, "mean_absolute_difference_in_changes_between_members_as_percent_of_their_mean_size": null}, "HSE06-D3 against r²SCAN+rVV10": {"on_each_member's_sign": {"agree": 4, "disagree": 0}, "on_each_pair's_order": {"agree": 3, "disagree": 0, "too_close_to_tell": 3}, "mean_difference": 0.16, "mean_absolute_difference_as_percent_of_the_mean_size": 29.4, "mean_absolute_difference_in_changes_between_members_as_percent_of_their_mean_size": null}, "ωB97M-V against r²SCAN+rVV10": {"on_each_member's_sign": {"agree": 4, "disagree": 0}, "on_each_pair's_order": {"agree": 3, "disagree": 0, "too_close_to_tell": 3}, "mean_difference": 0.31, "mean_absolute_difference_as_percent_of_the_mean_size": 56.9, "mean_absolute_difference_in_changes_between_members_as_percent_of_their_mean_size": null}}}]}